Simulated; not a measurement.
{"subject": "Diffusion of H as an interstitial along the coincidence interface of C54 TiSi2(001) with bcc Ta(110)", "series": ["Interstitials diffusing along the coincidence interface of C54 TiSi2(001) with bcc Ta(110), in which the moving element changes", "Diffusion of H as an interstitial along interfaces of TiSi2 (C54), in which the liner or cap changes"], "method": "Plane-wave PAW r²SCAN, at a cutoff of 510 eV, with no spin–orbit coupling, zero-point energy, tunnelling or entropy. The periodic cell has 168 sites and one defect, 8.2 Å from its images. Its size is fixed, as are the atoms at its second interface, 13.0 Å away through the TiSi2 and 9.3 Å on the other side. The perfect crystal's cell has 96 sites, and meshes that are about as dense. A learned potential proposed the defect's forms and the hops between them, some of several atoms at once, from 4.5 Å into the TiSi2, where heights are negative, to 1.0 Å beyond the interface. The guest wasn't tried on the sites of the Ta or inside that, where it may lie lower. An optimiser of ours then relaxed on r²SCAN's forces the forms that might be lowest, and the forms and saddles of the lowest routes, aiming at 0.03 eV/Å, on 3 k-points and with a Gaussian smearing of 0.25 eV. Those runs had no spin. Hops in which atoms pass from site to site in a ring round the cell, or that take an antisite about half its width from the rest of the defect, were left out. Each relaxed hop was traced from end to end, in steps that move no atom by more than about 0.7 Å, so a short one may have no points but its ends and its top. No frequencies were calculated. Each energy is a single point on 22 k-points, with a search for lower electronic states, extrapolated from a smearing of 0.15 eV. There the program solves a few k-points and interpolates to the rest, and the search's trials take a coarser mesh. The other methods are such single points on r²SCAN's deciding structures, on 22 k-points, scaled to their own volume of TiSi2: PBEsol (480 eV, lengths × 0.996) and RPBE (480 eV, lengths × 1.0114). Lengths, charges and moments are r²SCAN's. A route is a chain of hops that carries H on without end, at least partly along the named direction, and its migration barrier is its highest point over that defect's lowest form. Each migration barrier counts from the lowest state in its own cell, so where the interface binds the mover it can have a higher one than the crystal and still carry more.", "known_errors": "In random cases without a gap, a second search, twice as hard and on another potential, changed the easiest direction's value by 0.03 eV on average (2% of the mean value), and by over 0.1 eV in 4 of 32, and the other direction's by 0.02 eV on average (1% of the mean value), and by over 0.1 eV in 3 of 32. In tests, mostly of metals' grain boundaries, a new search in a cell of about twice the area changed the easiest direction's value by 0.15 eV on average (8% of the mean value), and by over 0.1 eV in 7 of 12, and the other direction's by 0.13 eV on average (6% of the mean value), and by over 0.1 eV in 3 of 11. One ordered boundary or interface at 0 K isn't a real one, which is more disordered and has many routes.", "lab_check": "This sort missed its lab check, of activation energies along wires' interfaces. Differences between liners or caps were off by 0.39 eV, or 128% of their measured size. Real liners and caps are often amorphous, and ours are crystals.", "clean_interface": {"method": "r²SCAN", "surface_cells_of_wire_and_partner": [6, 15], "angle_between_their_shortest_lattice_vectors_deg": 10.7, "wire_strain_percent": 0, "partner_principal_strains_percent": [1.6, 0.2], "wire_thickness_A": 13.0, "partner_thickness_A": 9.3, "wire_atoms_in_a_full_layer": 18, "wire_atoms_added_at_the_interface": 0, "wires_outer_layers": [{"atoms": 18, "spacing_from_the_partners_first_layer_A": 2.25}], "pairs_across_the_interface": {"Si-Ta": {"shortest_A": 2.52, "within_3.37_A": {"pairs_per_nm2": 28.8, "mean_A": 2.77}}, "Ti-Ta": {"shortest_A": 2.63, "within_3.96_A": {"pairs_per_nm2": 22.9, "mean_A": 3.26}}}, "work_of_separation_J_m2": 3.99, "work_of_adhesion_against_a_perfect_face_J_m2": 3.99, "work_of_parting_one_layer_within_the_wire_J_m2": 2.99, "found_by": "learned potentials' searches over translations and the number of the wire's formula units, with the lowest forms relaxed in r²SCAN. The orientation and termination were chosen, and the interface was kept sharp."}, "in_the_perfect_crystal": [{"defect": "H as an interstitial", "searched": {"PET-MAD": {"starts": 29, "forms": 3, "paths": 83}, "r²SCAN": {"forms": 1, "paths": 2, "further_tops_looked_at": 7}}, "forms": [{"form": "A", "H": {"neighbours_A": {"Si": [1.79, 1.83], "Ti": [1.82, 1.85]}, "next_atom_beyond_those_A": 2.47, "Voronoi_volume_A3": 8.0, "Bader_charge_e": -0.68}, "over_the_lowest_form_eV": {"r²SCAN": 0.0}}], "main_hops": [{"hop": 1, "between_forms": ["A", "A"], "atoms_that_move_A": [["H", 1.82]], "H_at_the_top": {"neighbours_A": {"Si": [1.63], "Ti": [1.76, 1.77]}, "next_atom_beyond_those_A": 2.23, "Voronoi_volume_A3": 8.4, "Bader_charge_e": -0.74}, "top_over_its_two_ends_eV": {"r²SCAN": [0.19, 0.19]}, "top_over_the_lowest_form_eV": {"r²SCAN": 0.19}}, {"hop": 2, "between_forms": ["A", "A"], "atoms_that_move_A": [["H", 2.91]], "H_at_the_top": {"neighbours_A": {"Si": [1.67, 1.67], "Ti": [1.79]}, "next_atom_beyond_those_A": 2.38, "Voronoi_volume_A3": 8.5, "Bader_charge_e": -0.86}, "top_over_its_two_ends_eV": {"r²SCAN": [0.39, 0.39]}, "top_over_the_lowest_form_eV": {"r²SCAN": 0.39}}], "lowest_route_in_any_direction": {"hops_in_a_repeat": 4, "repeat_A": 4.75, "highest_hop": 2, "migration_barrier_eV": {"r²SCAN": 0.39, "PBEsol": 0.44, "RPBE": 0.38}}}], "at_the_interface": [{"defect": "H as an interstitial", "searched": {"PET-MAD": {"starts": 224, "forms": 62, "paths": 92}, "r²SCAN": {"forms": 8, "paths": 4, "further_tops_looked_at": 1}}, "forms": [{"form": "A", "H": {"height_A": 0.52, "neighbours_A": {"Ti": [1.91], "Ta": [1.93, 1.93, 1.95]}, "next_atom_beyond_those_A": 2.87, "Voronoi_volume_A3": 10.0, "Bader_charge_e": -0.69}, "over_the_lowest_form_eV": {"r²SCAN": 0.0}}, {"form": "B", "H": {"height_A": 0.52, "neighbours_A": {"Ti": [1.9], "Ta": [1.92, 1.94, 1.95]}, "next_atom_beyond_those_A": 2.86, "Voronoi_volume_A3": 10.0, "Bader_charge_e": -0.7}, "over_the_lowest_form_eV": {"r²SCAN": 0.0}}, {"form": "C", "H": {"height_A": 0.55, "neighbours_A": {"Ta": [1.9, 1.91, 2.05], "Ti": [1.95]}, "next_atom_beyond_those_A": 2.52, "Voronoi_volume_A3": 10.1, "Bader_charge_e": -0.66}, "over_the_lowest_form_eV": {"r²SCAN": 0.06}}, {"form": "D", "H": {"height_A": 0.54, "neighbours_A": {"Ta": [1.9, 1.92, 2.05], "Ti": [1.96]}, "next_atom_beyond_those_A": 2.47, "Voronoi_volume_A3": 10.0, "Bader_charge_e": -0.65}, "over_the_lowest_form_eV": {"r²SCAN": 0.07}}, {"form": "E", "H": {"height_A": 0.38, "neighbours_A": {"Ta": [1.87, 1.94, 2.15], "Ti": [1.93], "Si": [2.3]}, "next_atom_beyond_those_A": 2.8, "Voronoi_volume_A3": 9.8, "Bader_charge_e": -0.65}, "over_the_lowest_form_eV": {"r²SCAN": 0.13}}], "main_hops": [{"hop": 1, "between_forms": ["A", "B"], "atoms_that_move_A": [["H", 1.09]], "H_at_the_top": {"height_A": 0.53, "neighbours_A": {"Ti": [1.85], "Ta": [1.88, 1.88]}, "next_atom_beyond_those_A": 2.43, "Voronoi_volume_A3": 10.2, "Bader_charge_e": -0.71}, "top_over_its_two_ends_eV": {"r²SCAN": [0.15, 0.15]}, "top_over_the_lowest_form_eV": {"r²SCAN": 0.15}}, {"hop": 2, "between_forms": ["E", "A"], "atoms_that_move_A": [["H", 3.28]], "H_at_the_top": {"height_A": 0.92, "neighbours_A": {"Ta": [1.85, 1.89, 1.93]}, "next_atom_beyond_those_A": 2.49, "Voronoi_volume_A3": 10.5, "Bader_charge_e": -0.68}, "top_over_its_two_ends_eV": {"r²SCAN": [0.15, 0.28]}, "top_over_the_lowest_form_eV": {"r²SCAN": 0.28}}, {"hop": 3, "between_forms": ["C", "B"], "atoms_that_move_A": [["H", 3.6]], "H_at_the_top": {"height_A": 1.99, "neighbours_A": {"Ta": [1.82, 1.83, 1.86]}, "next_atom_beyond_those_A": 2.46, "Voronoi_volume_A3": 10.2, "Bader_charge_e": -0.73}, "top_over_its_two_ends_eV": {"r²SCAN": [0.22, 0.28]}, "top_over_the_lowest_form_eV": {"r²SCAN": 0.29}}, {"hop": 4, "between_forms": ["C", "E"], "atoms_that_move_A": [["H", 1.62]], "H_at_the_top": {"height_A": 0.38, "neighbours_A": {"Ti": [1.75], "Ta": [1.79, 1.81]}, "next_atom_beyond_those_A": 2.57, "Voronoi_volume_A3": 10.6, "Bader_charge_e": -0.64}, "top_over_its_two_ends_eV": {"r²SCAN": [0.24, 0.17]}, "top_over_the_lowest_form_eV": {"r²SCAN": 0.3}}], "lowest_route_along_[110]": {"hops_in_a_repeat": 4, "repeat_A": {"[110]": 7.12, "the normal to [110]": 4.13}, "highest_hop": 4, "migration_barrier_eV": {"r²SCAN": 0.3, "PBEsol": 0.37, "RPBE": 0.29}}, "lowest_route_along_the_normal_to_[110]": {"hops_in_a_repeat": 4, "repeat_A": {"[110]": 7.12, "the normal to [110]": 4.13}, "highest_hop": 4, "migration_barrier_eV": {"r²SCAN": 0.3, "PBEsol": 0.37, "RPBE": 0.29}}}], "result": {"in the perfect crystal": {"migration_barrier_eV": {"r²SCAN": 0.39, "PBEsol": 0.44, "RPBE": 0.38}}, "along [110]": {"migration_barrier_eV": {"r²SCAN": 0.3, "PBEsol": 0.37, "RPBE": 0.29}}, "along the normal to [110]": {"migration_barrier_eV": {"r²SCAN": 0.3, "PBEsol": 0.37, "RPBE": 0.29}}, "segregation_energy_eV_negative_if_bound": {"r²SCAN": -0.94, "PBEsol": -0.89, "RPBE": -0.88}, "easiest_top_over_the_lowest_state_in_the_perfect_crystal_eV": {"r²SCAN": -0.64, "PBEsol": -0.52, "RPBE": -0.59}, "easiest_direction_less_the_perfect_crystal_eV": {"r²SCAN": -0.09, "PBEsol": -0.07, "RPBE": -0.09}, "agreement": "The methods agree on the sign. In r²SCAN, PBEsol and RPBE the migration barrier is lower along the interface. They span 0.02 eV, or 22% of the largest.", "with_the_segregation_energy_counted": {"about": "That difference plus the segregation energy is the change in the activation energy of the flux that this defect carries, while it's dilute and in equilibrium with the perfect crystal. A strongly bound one soon fills its sites, and then gains less. Another defect may carry more.", "easiest_direction_less_the_perfect_crystal_eV": {"r²SCAN": -1.03, "PBEsol": -0.96, "RPBE": -0.97}, "agreement": "The methods agree on the sign. In r²SCAN, PBEsol and RPBE that flux has a lower activation energy along the interface. They span 0.07 eV, or 7% of the largest."}, "log10_rates": {"about": "The common logarithm of (kT/h) exp(−E/kT), per second, with that migration barrier as E. The prefactor is assumed, and entropies and correlation are left out, so it may be off by a few powers of ten. It's for a defect that is already there.", "at_100_C": {"easiest direction": {"r²SCAN": 8.8, "PBEsol": 7.9, "RPBE": 9.0, "spread": 1.1}, "perfect crystal": {"r²SCAN": 7.6, "PBEsol": 6.9, "RPBE": 7.8, "spread": 0.9}}, "at_400_C": {"easiest direction": {"r²SCAN": 10.9, "PBEsol": 10.4, "RPBE": 11.0, "spread": 0.6}, "perfect crystal": {"r²SCAN": 10.2, "PBEsol": 9.9, "RPBE": 10.3, "spread": 0.4}}}}, "structures": {"of": "H as an interstitial, at the interface, relaxed in r²SCAN", "cell_A": [[7.1153, 4.1324, 0.0], [-7.2, 12.3972, 0.0], [-0.6965, -0.1469, 22.2986]], "interface_at_z_A": 11.15, "symbols": "Ti Si Si Ti Si Si Ti Si Si Ti Si Si Ti Si Si Ti Si Si Ta Ta Ta Ta Ta Ta Ta Ta Ta Ta Ta Ta Ta Ta Ta Ti Si Si Ti Si Si Ti Si Si Ti Si Si Ti Si Si Ti Si Si Ti Si Si Ti Si Si Ti Si Si Ti Si Si Ti Si Si Ti Si Si Ti Si Si Ti Si Si Ti Si Si Ti Si Si Ti Si Si Ti Si Si Ti Si Si Ti Si Si Ti Si Si Ti Si Si Ti Si Si Ti Si Si Ti Si Si Ti Si Si Ti Si Si Ti Si Si Ti Si Si Ti Si Si Ta Ta Ta Ta Ta Ta Ta Ta Ta Ta Ta Ta Ta Ta Ta Ta Ta Ta Ta Ta Ta Ta Ta Ta Ta Ta Ta Ta Ta Ta Ta Ta Ta Ta Ta Ta Ta Ta Ta Ta Ta Ta Ta Ta Ta H", "lowest_form_A": [[-0.28, 0.28, 21.6], [-0.08, 14.17, 21.45], [-5.1, 11.43, 21.92], [-2.76, 4.61, 21.6], [4.36, 6.06, 21.52], [-0.28, 2.97, 21.53], [-5.12, 8.64, 21.68], [1.97, 9.99, 21.92], [-3.04, 7.26, 21.47], [2.04, 4.51, 21.45], [2.06, 1.67, 21.46], [4.44, 3.23, 21.32], [-0.44, 8.49, 21.57], [-0.37, 5.79, 21.33], [2.01, 7.35, 21.45], [-2.7, 12.93, 21.56], [-2.85, 10.27, 21.32], [-0.29, 11.15, 21.32], [0.56, 1.54, 19.22], [-5.24, 11.35, 19.42], [-3.63, 8.83, 19.3], [-2.12, 6.43, 19.22], [-0.77, 4.05, 19.29], [4.84, 4.96, 19.28], [-1.02, 14.98, 19.21], [0.49, 12.58, 19.29], [2.1, 10.06, 19.42], [3.51, 7.47, 19.22], [-3.79, 14.38, 19.24], [-2.35, 11.87, 19.16], [-0.79, 9.54, 19.17], [0.66, 7.02, 19.24], [2.04, 4.51, 18.84], [-0.87, 15.02, 1.31], [1.46, 13.6, 1.47], [-5.64, 12.27, 1.52], [3.89, 6.75, 1.39], [6.24, 5.36, 1.37], [-0.78, 3.96, 1.38], [1.43, 10.88, 1.52], [3.9, 9.46, 1.52], [-3.21, 8.12, 1.49], [1.57, 2.57, 1.39], [-3.27, 13.6, 1.38], [3.98, 4.0, 1.3], [-0.86, 6.71, 1.33], [1.49, 5.32, 1.29], [1.53, 8.11, 1.37], [-3.16, 10.84, 1.53], [-0.93, 9.45, 1.37], [-0.8, 12.27, 1.35], [-5.6, 10.86, 3.59], [1.56, 12.26, 3.59], [-3.25, 9.46, 3.64], [-0.84, 2.59, 3.54], [6.32, 3.99, 3.49], [1.51, 1.23, 3.58], [-3.22, 6.72, 3.61], [3.93, 8.1, 3.59], [-0.9, 5.33, 3.53], [3.92, 2.61, 3.51], [-3.22, 12.28, 3.58], [-0.9, 13.62, 3.48], [1.52, 6.71, 3.48], [1.58, 4.0, 3.49], [3.86, 5.32, 3.48], [-0.86, 10.87, 3.53], [-0.83, 8.12, 3.51], [1.49, 9.43, 3.56], [0.31, 12.94, 5.64], [-4.44, 7.42, 5.69], [-4.39, 10.2, 5.72], [5.08, 4.68, 5.62], [-6.87, 11.59, 5.64], [0.38, 1.93, 5.71], [2.7, 8.79, 5.71], [-2.08, 3.27, 5.72], [-1.98, 6.03, 5.78], [-4.46, 12.92, 5.69], [-2.09, 11.52, 5.7], [-2.06, 14.27, 5.61], [0.34, 4.63, 5.64], [2.68, 3.26, 5.66], [2.73, 6.05, 5.63], [-2.02, 8.77, 5.76], [0.32, 7.42, 5.6], [0.37, 10.21, 5.66], [-4.27, 8.78, 7.81], [2.75, 10.26, 7.8], [-1.96, 7.32, 8.03], [0.35, 0.52, 7.86], [0.29, 14.36, 7.67], [-4.45, 11.56, 7.85], [-2.14, 4.63, 8.0], [5.06, 6.02, 7.8], [0.2, 3.26, 7.89], [-2.06, 12.95, 7.85], [-1.91, 10.23, 7.89], [0.33, 11.57, 7.79], [2.55, 4.68, 7.8], [2.76, 1.92, 7.82], [5.12, 3.23, 7.65], [0.38, 8.86, 7.77], [0.27, 6.07, 7.61], [2.57, 7.32, 7.83], [1.56, 11.04, 9.94], [-1.91, 6.24, 10.3], [-3.52, 8.59, 10.38], [-0.89, 14.98, 9.85], [-5.68, 9.57, 9.61], [-5.64, 12.07, 10.1], [3.83, 6.53, 9.96], [6.08, 5.2, 10.07], [-0.88, 3.88, 10.21], [-3.14, 11.08, 9.94], [-0.65, 9.45, 10.19], [-0.69, 12.32, 10.04], [1.45, 2.32, 9.93], [-3.24, 13.77, 10.12], [3.98, 3.86, 9.58], [0.62, 7.03, 9.84], [1.87, 4.77, 10.46], [2.71, 8.79, 9.82], [-1.66, 13.39, 12.29], [-0.17, 10.99, 12.26], [1.32, 8.59, 12.15], [2.72, 6.11, 12.46], [4.12, 3.55, 12.09], [-4.45, 12.88, 12.26], [-2.97, 10.3, 12.44], [-1.46, 7.9, 12.24], [-0.12, 5.5, 12.25], [1.32, 3.07, 12.46], [-5.77, 9.83, 12.13], [-4.34, 7.28, 12.4], [-2.93, 4.82, 12.18], [-1.49, 2.41, 12.28], [-7.25, 12.38, 12.3], [-0.9, 14.96, 14.62], [0.56, 12.49, 14.6], [1.98, 10.01, 14.64], [3.5, 7.6, 14.62], [4.88, 5.04, 14.57], [-3.73, 14.4, 14.56], [-2.31, 11.94, 14.64], [-0.84, 9.46, 14.62], [0.61, 7.03, 14.57], [2.06, 4.51, 14.62], [-5.17, 11.34, 14.6], [-3.72, 8.89, 14.66], [-2.22, 6.42, 14.6], [-0.8, 3.97, 14.61], [0.6, 1.42, 14.64], [-7.31, 12.33, 16.9], [-5.86, 9.87, 16.96], [-4.41, 7.39, 16.97], [-2.92, 4.94, 16.91], [-1.51, 2.43, 16.92], [4.18, 3.51, 16.87], [-1.62, 13.45, 16.88], [-0.13, 11.0, 16.92], [1.33, 8.56, 16.92], [2.8, 6.08, 16.85], [-4.47, 12.84, 16.92], [-3.03, 10.4, 16.92], [-1.52, 7.95, 16.9], [-0.11, 5.5, 16.89], [1.3, 2.93, 16.86], [-0.4, 14.71, 11.67]], "top_of_the_easiest_route_A": [[-0.28, 0.28, 21.6], [-0.08, 14.17, 21.45], [-5.1, 11.43, 21.92], [-2.76, 4.61, 21.6], [4.36, 6.06, 21.52], [-0.28, 2.97, 21.53], [-5.12, 8.64, 21.68], [1.97, 9.99, 21.92], [-3.04, 7.26, 21.47], [2.04, 4.51, 21.45], [2.06, 1.67, 21.46], [4.44, 3.23, 21.32], [-0.44, 8.49, 21.57], [-0.37, 5.79, 21.33], [2.01, 7.35, 21.45], [-2.7, 12.93, 21.56], [-2.85, 10.27, 21.32], [-0.29, 11.15, 21.32], [0.56, 1.54, 19.22], [-5.24, 11.35, 19.42], [-3.63, 8.83, 19.3], [-2.12, 6.43, 19.22], [-0.77, 4.05, 19.29], [4.84, 4.96, 19.28], [-1.02, 14.98, 19.21], [0.49, 12.58, 19.29], [2.1, 10.06, 19.42], [3.51, 7.47, 19.22], [-3.79, 14.38, 19.24], [-2.35, 11.87, 19.16], [-0.79, 9.54, 19.17], [0.66, 7.02, 19.24], [2.04, 4.51, 18.84], [-0.87, 15.02, 1.31], [1.47, 13.6, 1.47], [-5.63, 12.27, 1.52], [3.89, 6.75, 1.39], [6.24, 5.37, 1.37], [-0.77, 3.97, 1.38], [1.43, 10.88, 1.52], [3.91, 9.46, 1.52], [-3.2, 8.13, 1.48], [1.58, 2.58, 1.39], [-3.27, 13.61, 1.38], [3.98, 4.0, 1.3], [-0.86, 6.71, 1.33], [1.49, 5.33, 1.29], [1.53, 8.12, 1.37], [-3.16, 10.85, 1.53], [-0.93, 9.45, 1.36], [-0.8, 12.28, 1.35], [-5.6, 10.86, 3.59], [1.56, 12.27, 3.59], [-3.25, 9.46, 3.64], [-0.84, 2.6, 3.54], [6.33, 4.0, 3.49], [1.52, 1.24, 3.58], [-3.21, 6.73, 3.61], [3.94, 8.11, 3.59], [-0.89, 5.33, 3.52], [3.92, 2.62, 3.51], [-3.21, 12.29, 3.58], [-0.9, 13.63, 3.48], [1.52, 6.71, 3.48], [1.58, 4.01, 3.49], [3.86, 5.33, 3.49], [-0.86, 10.88, 3.53], [-0.83, 8.13, 3.51], [1.49, 9.44, 3.56], [0.31, 12.95, 5.64], [-4.44, 7.43, 5.69], [-4.38, 10.21, 5.72], [5.09, 4.69, 5.62], [-6.86, 11.6, 5.64], [0.38, 1.94, 5.7], [2.71, 8.8, 5.71], [-2.08, 3.28, 5.72], [-1.97, 6.04, 5.78], [-4.45, 12.94, 5.68], [-2.08, 11.54, 5.7], [-2.05, 14.28, 5.61], [0.34, 4.64, 5.64], [2.68, 3.28, 5.65], [2.74, 6.07, 5.63], [-2.01, 8.78, 5.75], [0.32, 7.44, 5.6], [0.38, 10.22, 5.66], [-4.25, 8.8, 7.81], [2.76, 10.27, 7.8], [-1.97, 7.33, 8.03], [0.35, 0.54, 7.85], [0.29, 14.37, 7.69], [-4.45, 11.58, 7.84], [-2.14, 4.64, 7.99], [5.06, 6.03, 7.8], [0.2, 3.28, 7.88], [-2.06, 12.97, 7.85], [-1.89, 10.24, 7.88], [0.34, 11.59, 7.8], [2.54, 4.7, 7.79], [2.75, 1.94, 7.82], [5.14, 3.25, 7.65], [0.39, 8.87, 7.77], [0.27, 6.09, 7.61], [2.58, 7.34, 7.83], [1.56, 11.06, 9.94], [-1.86, 6.2, 10.27], [-3.51, 8.57, 10.38], [-0.91, 14.99, 9.85], [-5.63, 9.62, 9.61], [-5.68, 12.09, 10.09], [3.83, 6.54, 9.96], [6.08, 5.21, 10.08], [-0.89, 3.86, 10.2], [-3.13, 11.08, 9.91], [-0.63, 9.44, 10.19], [-0.62, 12.4, 10.09], [1.43, 2.35, 9.93], [-3.27, 13.8, 10.11], [3.98, 3.88, 9.57], [0.66, 7.04, 9.84], [1.88, 4.78, 10.45], [2.74, 8.82, 9.82], [-1.65, 13.43, 12.28], [-0.19, 10.97, 12.27], [1.34, 8.58, 12.15], [2.74, 6.11, 12.46], [4.15, 3.56, 12.08], [-4.49, 12.93, 12.27], [-2.97, 10.17, 12.5], [-1.43, 7.86, 12.23], [-0.1, 5.49, 12.25], [1.33, 3.09, 12.46], [-5.92, 9.75, 12.12], [-4.35, 7.27, 12.42], [-2.92, 4.81, 12.19], [-1.48, 2.41, 12.29], [-7.27, 12.32, 12.28], [-0.9, 14.94, 14.59], [0.54, 12.47, 14.6], [1.98, 9.99, 14.64], [3.52, 7.59, 14.62], [4.89, 5.04, 14.57], [-3.74, 14.4, 14.57], [-2.31, 11.93, 14.65], [-0.84, 9.45, 14.62], [0.62, 7.02, 14.58], [2.07, 4.51, 14.62], [-5.18, 11.32, 14.6], [-3.75, 8.85, 14.71], [-2.22, 6.4, 14.6], [-0.79, 3.96, 14.61], [0.61, 1.4, 14.63], [-7.31, 12.32, 16.9], [-5.86, 9.86, 16.96], [-4.41, 7.38, 16.98], [-2.92, 4.93, 16.91], [-1.51, 2.42, 16.92], [4.18, 3.51, 16.87], [-1.62, 13.45, 16.88], [-0.14, 11.0, 16.92], [1.33, 8.55, 16.92], [2.8, 6.08, 16.85], [-4.48, 12.84, 16.92], [-3.03, 10.4, 16.93], [-1.52, 7.94, 16.9], [-0.1, 5.49, 16.89], [1.3, 2.92, 16.86], [-3.63, 11.52, 11.53]]}, "run_times": ["search for forms and paths on the learned potential PET-MAD (169 atoms): 1,877 s on 16 vCPUs (Intel Xeon).", "r²SCAN relaxations of forms, paths and saddles in the DFT code, 6 runs (169 atoms): 27 to 101 s each on one H100.", "force constants on the learned potential PET-MAD, from which DFT's optimiser starts, 5 runs (169 atoms): 82 to 187 s each on 8 vCPUs (AMD EPYC, Intel Xeon).", "search for forms and paths on the learned potential PET-MAD, 9 runs (97 to 169 atoms): 2 to 1,490 s each on 8 vCPUs (AMD EPYC, Intel Xeon).", "r²SCAN single point, with a search for lower electronic states, in the DFT code, 10 runs (168 to 169 atoms): 58 to 68 s each on one H100.", "PBEsol stresses of the perfect crystal, for its lattice, in the DFT code (6 atoms): 76 s on 16 vCPUs (AMD EPYC).", "PBEsol single point, with a search for lower electronic states, in the DFT code, 5 runs (168 to 169 atoms): 26 to 30 s each on one H100.", "RPBE stresses of the perfect crystal, for its lattice, in the DFT code (6 atoms): 59 s on 16 vCPUs (AMD EPYC).", "RPBE single point, with a search for lower electronic states, in the DFT code, 5 runs (168 to 169 atoms): 28 to 35 s each on one H100.", "r²SCAN relaxations of forms, paths and saddles in the DFT code, 7 runs (97 atoms): 69 to 1,490 s each on 8 vCPUs (AMD EPYC, Intel Xeon).", "r²SCAN single point, with a search for lower electronic states, in the DFT code, 4 runs (96 to 97 atoms): 359 to 779 s each on 8 vCPUs (AMD EPYC, Intel Xeon).", "PBEsol single point, with a search for lower electronic states, in the DFT code, 3 runs (96 to 97 atoms): 237 to 788 s each on 8 vCPUs (AMD EPYC, AMD EPYC 9755, Intel Xeon).", "RPBE single point, with a search for lower electronic states, in the DFT code, 3 runs (96 to 97 atoms): 202 to 385 s each on 8 vCPUs (AMD EPYC, Intel Xeon)."]}